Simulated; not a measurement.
{"formula": "Zr2VRh5", "space_group": "Pbam", "property": "orbital make-up of the electronic states", "method": {"name": "r²SCAN, with Löwdin's projections of the states", "program": "our DFT code", "known_error": "In our tests on 61 crystals, our DFT code and VASP agreed within 0.05 eV on a centre and 1 point on a share nine times in ten, but another choice of orbitals often changes a share by 10 to 60% of itself, and typically moves a centre by 0.1 eV, or by 0.3 for an early metal's d and 0.7 for a metal's p."}, "notes": ["Our DFT code projects the states on free atoms' orbitals, made orthogonal by Löwdin's method, and our own script averages over energy, so counts and shares are approximate.", "A shell's centre is the mean energy of the middle 80% of its filled states, over all its element's atoms, and its marks are the means around their 10% and 90% points. Its count includes its share of the bonds, so a formally empty shell has one too.", "Energies are from the Fermi level, and states are counted down to −12 eV, or −17 for Zr 4d and V 3d. A shell may have gaps between its marks, so its centre is a mean and needn't be a level. Weight in a distant band can pull a mark far out, and the centre too.", "Densities of states are of both spins, and are converged to about 5%, except beside narrow peaks and in dips. Those at the Fermi level are averaged over about 0.1 eV, so beside a steep edge they take in its tail.", "The rest of the states lies in shells that aren't named, such as most elements' outer s, or in no orbital, as between the atoms. Most metals' empty p shells aren't projected on, so their neighbours' counts and shares take in part of that weight."], "caution": "The crystal's structure or ground state is in some doubt; see the notes after the results.", "values": {"filled_shells": {"Zr 4d": {"electrons_per_atom": 2.9, "centre_eV": -3.21, "lower_mark_eV": -5.0, "upper_mark_eV": -0.9}, "V 3d": {"electrons_per_atom": 3.7, "centre_eV": -2.58, "lower_mark_eV": -4.5, "upper_mark_eV": -0.4}, "Rh 4d": {"electrons_per_atom": 8.3, "centre_eV": -2.95, "lower_mark_eV": -4.7, "upper_mark_eV": -1.1}}, "states_at_the_fermi_level_per_eV_per_atom": 0.54, "mean_states_per_eV_per_atom_in_ranges_from_the_fermi_level": {"−1.5 to 0 eV": 0.79, "−0.3 to 0 eV": 0.58, "0 to 0.3 eV": 0.56, "0 to 1.5 eV": 0.82}, "shares_at_the_fermi_level_percent": {"Rh 4d": 49, "V 3d": 26, "Zr 4d": 11, "the rest": 14}, "states_at_the_fermi_level_per_eV_per_atom_of_its_element": {"Zr 4d": 0.25, "V 3d": 1.11, "Rh 4d": 0.42}}, "structure": {"cell": {"a": 5.532, "b": 10.795, "c": 4.133}, "sites": [["Zr", "4g", 0.1657, 0.3558, 0], ["V", "2b", 0, 0, 0.5], ["Rh", "2d", 0, 0.5, 0.5], ["Rh", "4g", 0.1778, 0.1011, 0], ["Rh", "4h", 0.0818, 0.7625, 0.5]], "relaxed_in": "r²SCAN", "starting_structure": "a guess, made by putting other elements into another crystal's structure, and relaxing or resizing it with learned potentials"}, "ground_state": {"method": "r²SCAN", "program": "our DFT code", "energy_above_hull_meV_per_atom": 0, "magnetic_order": "ferromagnetic", "kind_of_order_is_decided_in_this_method": false}, "notes_on_the_results": {"notes": ["Within 1.5 eV of the Fermi level the density of states, per eV and atom and averaged over about 0.1 eV, is highest (1.30) at +0.70 eV. It stays above half of that from +0.23 to +1.18 eV. Within 1.5 eV of the Fermi level it is lowest (0.29) at +1.45 eV.", "The remaining notes are on the crystal's structure and ground state.", "The magnetic order is undecided, since the lowest states are too close to rank with confidence. DFT often gives a metal weak moments that the real one lacks, so this one's may not be real."]}, "run_times": {"this_property": ["Our DFT code, r²SCAN single point with density of states (16 atoms, 252 k-points, 1,152-point k-mesh for the density of states, spin-polarised): 2.0 min on 16 vCPUs (AMD EPYC)."]}}